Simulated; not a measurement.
{"material": "P4/nmm AgLaOS(001) on P4₂/mnm MgF₂(100)", "family": "junctions of semiconductors and insulators", "design": {"substrate": "MgF2", "film": "AgLaOS", "fit": 1}, "method": "One abrupt interface between two stoichiometric slabs in vacuum, at 0 K, with the film strained to the substrate. Indices are on the axes of each space group's standard setting. Each crystal was relaxed beforehand in r²SCAN+rVV10 in VASP. The learned potential PET-MAD ranked its faces and endings, and with D3 chose the arrangement, and but for magnetic metals and some other magnets set the film's thinning and inner displacements and each slab's far face, which DFT holds as they are. r²SCAN+rVV10 in our DFT code (PAW, 480 eV, dipole correction) relaxed up to 6 Å on each side of the interface, and the same atoms of each slab alone, for up to three pairs of endings. The values are those of the pair with the highest work of separation less the cost of its two cuts, which is the potential's less what the bare slabs gain in DFT. That pair's bare film is then compared, by its shape, with a table, made once beforehand, of the substrates that this library's calculations relaxed for the same cut of its face. Here the most like of them lies clearly above the lowest in a cell that tiles this one, of those with no more paired anions. So the film is also started from that lowest slab, strained to fit, and relaxed and run in the same way as the search's. It ends 0.26 J/m² lower, so the work of separation, the film's bare levels and the dipole are that film's. The field that carries the film's band edges to the interface in the joined cell is still fitted with the search's own film. Band edges are those of the unstrained bulk crystals in HSE06, plus any spin–orbit shift, lined up by the atoms' potentials in each slab's middle, and followed to the interface along any field there. The spin–orbit shifts of AgLaOS are from r²SCAN in VASP.", "check_against_measurements": {"summary": "The valence offsets were compared with published measurements on 103 pairs, whatever face was measured, and the conduction offsets on 40, many of them derived from measured gaps. They were 0.91 and 0.93 eV off (root mean square). Half of the valence offsets were within 0.38 eV, but 19 missed by over 1 eV, and the worst by 3.9 eV. Sorted afterwards, those with a face that is said to be made neutral by a partly filled plane, or with a warning of a field, did no better than predicting no change, and those with a gap of over 6 eV were about 1.2 eV off. The work and the dipole are unchecked. About a fifth of the library was added after this comparison: most of its magnets, ordered alloys and semimetals, every crystal of over 24 atoms, and those with Pr, Nd or a noble gas.", "properties": {"valence offset": {"bar": "missed, with a mean error in a change of 0.92 eV, against a bar of 0.35 and 1.76 for predicting no change", "least_change_taken_as_resolved": "0.95 eV"}, "conduction offset": {"bar": "missed, with a mean error in a change of 0.70 eV, against a bar of 0.35 and 1.42 for predicting no change", "least_change_taken_as_resolved": "0.95 eV"}}}, "warnings": ["Nothing tests how far the two crystals would react in time, or whether this interface could be grown. Other faces, endings or oxygen contents can give very different values."], "caution": "Some of these results are doubtful; see the notes after them.", "substrate": {"formula": "MgF2", "space_group": "P4_2/mnm", "lattice_lengths_A": [4.586, 4.586, 3.027], "face": "(100)", "cells_in_the_ending": 1, "outer_planes_before_relaxing": "F, Mg at 0.9 Å, F at 1.8 Å, F at 2.3 Å", "on_the_relaxed_bare_face": "each element's outermost atom lies at a depth of 0.0 Å for F and 1.0 Å for Mg", "hse06_gap_eV": 9.63, "r2scan_rvv10_gap_without_spin_orbit_coupling_eV": 8.14, "spin_orbit_coupling_included": false, "bare_ionisation_energy_eV": 11.62, "bare_electron_affinity_eV": 1.99}, "film": {"formula": "AgLaOS", "space_group": "P4/nmm", "lattice_lengths_A": [4.052, 4.052, 9.009], "face": "(001)", "cells_in_the_ending": 1, "outer_planes_before_relaxing": "Ag, S at 1.7 Å (the cut goes through a plane of Ag₂, and leaves it partly filled, with Ag)", "on_the_relaxed_bare_face": "each element's outermost atom lies at a depth of 0.0 Å for S, 1.3 Å for Ag, 4.2 Å for La and 5.5 Å for O", "note": "The lattice lengths are the unstrained crystal's, and the bare levels the strained film's.", "hse06_gap_eV": 2.39, "r2scan_rvv10_gap_without_spin_orbit_coupling_eV": 1.77, "spin_orbit_coupling_included": true, "bare_ionisation_energy_eV": 5.93, "bare_electron_affinity_eV": 3.53}, "fit": "5 cells of AgLaOS(001) on 6 of MgF₂(100), with [2-10] along [001], in 83.3 Å² and 224 atoms; the film is strained by +1.2% and +0.2% in the plane and −0.8% along its normal", "values": {"valence_offset_eV": null, "conduction_offset_eV": null, "work_of_separation_J_per_m2": null, "shortest_distance_across_A": 2.45, "interface_dipole_eV": null, "alignment": null}, "standard_errors": {}, "definitions": {"valence_offset_eV": "The film's valence edge less the substrate's.", "conduction_offset_eV": "The film's conduction edge less the substrate's.", "work_of_separation_J_per_m2": "The energy to part the interface into two relaxed slabs, with the film still strained.", "shortest_distance_across_A": "The shortest distance between an atom of the substrate and one of the film.", "interface_dipole_eV": "How far joining raises the film's levels against the substrate's, from where a common vacuum level puts them."}, "search": ["MgF₂ ends, before relaxing and in one cell of its face, in F, Mg at 0.9 Å, F at 1.8 Å, F at 2.3 Å", "AgLaOS ends, before relaxing and in one cell of its face, in Ag, S at 1.7 Å (the cut goes through a plane of Ag₂, and leaves it partly filled, with Ag)"], "other_endings": [], "bonding": "shortest distance across 2.45 Å (Ag–F, the film's atom first); contacts within 1.17 times their covalent radii and 0.7 Å of both atoms' shortest: Ag–Mg 1.2 per nm² at 3.21 Å", "structure": {"cell_A": [[9.08, 0.0, 0.0], [0.0, 9.173, 0.0], [0.0, 0.0, 50.4]], "symbols": "F Mg F F Mg F F Mg F F Mg F F Mg F F Mg F F Mg F F Mg F F Mg F F Mg F F Mg F F Mg F F Mg F F Mg F F Mg F F Mg F F Mg F F Mg F F Mg F F Mg F F Mg F F Mg F F Mg F F Mg F F Mg F F Mg F F Mg F F Mg F F Mg F F Mg F F Mg F F Mg F F Mg F F Mg F F Mg F F Mg F F Mg F F Mg F F Mg F F Mg F F Mg F F Mg F F Mg F F Mg F F Mg F F Mg F F Mg F F Mg F Ag S La O O La S Ag Ag S La O O La S Ag Ag S La O O La S Ag Ag S La O O La S Ag Ag S La O O La S Ag Ag S La O O La S Ag Ag S La O O La S Ag Ag S La O O La S Ag Ag S La O O La S Ag Ag S La O O La S Ag", "substrate_atoms": 144, "positions_from_the_learned_potential_A": [[9.08, 1.64, 6.57], [1.51, 2.24, 7.55], [9.08, 3.31, 8.4], [1.51, 0.95, 9.01], [9.08, 0.0, 9.89], [1.51, 3.66, 10.78], [0.0, 1.37, 11.3], [1.51, 2.29, 12.2], [0.0, 3.2, 13.1], [1.51, 0.9, 13.59], [0.0, 0.0, 14.49], [1.51, 3.68, 15.4], [0.0, 1.39, 15.88], [1.51, 2.29, 16.78], [0.0, 3.2, 17.69], [1.51, 0.9, 18.17], [0.0, 0.0, 19.08], [1.52, 3.68, 20.01], [9.08, 1.35, 20.54], [1.51, 2.29, 21.37], [0.01, 3.23, 22.29], [1.5, 1.03, 22.91], [9.06, 9.13, 23.71], [1.53, 3.97, 24.73], [9.08, 6.22, 6.57], [1.51, 6.82, 7.55], [9.08, 7.89, 8.4], [1.51, 5.54, 9.01], [9.08, 4.59, 9.89], [1.51, 8.25, 10.78], [0.0, 5.96, 11.3], [1.51, 6.88, 12.2], [0.0, 7.78, 13.1], [1.51, 5.49, 13.59], [0.0, 4.59, 14.49], [1.51, 8.27, 15.4], [0.0, 5.97, 15.88], [1.51, 6.88, 16.78], [0.0, 7.78, 17.69], [1.51, 5.49, 18.17], [0.0, 4.59, 19.08], [1.51, 8.27, 20.01], [9.07, 5.94, 20.54], [1.51, 6.89, 21.37], [0.0, 7.82, 22.3], [1.52, 5.61, 22.88], [0.02, 4.54, 23.68], [1.52, 8.46, 24.66], [3.03, 1.64, 6.57], [4.54, 2.24, 7.55], [3.03, 3.31, 8.4], [4.54, 0.95, 9.01], [3.03, 0.0, 9.89], [4.54, 3.66, 10.78], [3.03, 1.37, 11.3], [4.54, 2.29, 12.2], [3.03, 3.2, 13.1], [4.54, 0.9, 13.59], [3.03, 0.0, 14.49], [4.54, 3.68, 15.4], [3.03, 1.39, 15.88], [4.54, 2.29, 16.78], [3.03, 3.2, 17.69], [4.54, 0.9, 18.17], [3.03, 0.0, 19.08], [4.54, 3.68, 20.01], [3.03, 1.35, 20.54], [4.55, 2.3, 21.38], [3.03, 3.22, 22.3], [4.55, 1.01, 22.88], [3.02, 9.15, 23.66], [4.51, 4.01, 24.77], [3.03, 6.22, 6.57], [4.54, 6.82, 7.55], [3.03, 7.89, 8.4], [4.54, 5.54, 9.01], [3.03, 4.59, 9.89], [4.54, 8.25, 10.78], [3.03, 5.96, 11.3], [4.54, 6.88, 12.2], [3.03, 7.78, 13.1], [4.54, 5.49, 13.59], [3.03, 4.59, 14.49], [4.54, 8.27, 15.4], [3.03, 5.97, 15.88], [4.54, 6.88, 16.78], [3.03, 7.78, 17.69], [4.54, 5.49, 18.17], [3.03, 4.59, 19.08], [4.54, 8.27, 20.01], [3.03, 5.94, 20.53], [4.55, 6.88, 21.37], [3.03, 7.81, 22.29], [4.57, 5.6, 22.88], [3.04, 4.57, 23.66], [4.52, 8.61, 24.76], [6.05, 1.64, 6.57], [7.57, 2.24, 7.55], [6.05, 3.31, 8.4], [7.57, 0.95, 9.01], [6.05, 0.0, 9.89], [7.57, 3.66, 10.78], [6.05, 1.37, 11.3], [7.57, 2.29, 12.2], [6.05, 3.2, 13.1], [7.57, 0.9, 13.59], [6.05, 0.0, 14.49], [7.57, 3.68, 15.4], [6.05, 1.39, 15.88], [7.57, 2.29, 16.78], [6.05, 3.2, 17.69], [7.57, 0.9, 18.17], [6.05, 0.0, 19.08], [7.57, 3.68, 20.01], [6.06, 1.36, 20.53], [7.56, 2.3, 21.39], [6.05, 3.23, 22.32], [7.56, 1.03, 22.93], [6.06, 9.13, 23.73], [7.61, 3.81, 24.66], [6.05, 6.22, 6.57], [7.57, 6.82, 7.55], [6.05, 7.89, 8.4], [7.57, 5.54, 9.01], [6.05, 4.59, 9.89], [7.57, 8.25, 10.78], [6.05, 5.96, 11.3], [7.57, 6.88, 12.2], [6.05, 7.78, 13.1], [7.57, 5.49, 13.59], [6.05, 4.59, 14.49], [7.57, 8.27, 15.4], [6.05, 5.97, 15.88], [7.57, 6.88, 16.78], [6.05, 7.78, 17.69], [7.57, 5.49, 18.17], [6.05, 4.59, 19.08], [7.57, 8.26, 20.01], [6.06, 5.94, 20.54], [7.56, 6.88, 21.4], [6.05, 7.82, 22.31], [7.57, 5.62, 22.96], [6.06, 4.52, 23.76], [7.56, 8.47, 24.73], [3.72, 7.29, 43.83], [4.62, 5.45, 42.67], [1.9, 6.38, 41.02], [3.72, 7.29, 39.84], [2.81, 4.54, 39.82], [4.63, 5.46, 38.6], [1.9, 6.38, 37.07], [3.72, 7.3, 35.34], [2.81, 4.54, 35.35], [4.63, 5.46, 33.62], [1.9, 6.38, 32.09], [3.72, 7.29, 30.91], [2.81, 4.54, 30.88], [4.63, 5.47, 29.66], [1.94, 6.32, 28.13], [2.78, 4.46, 26.89], [5.54, 3.62, 43.83], [6.44, 1.78, 42.67], [3.72, 2.71, 41.02], [5.53, 3.62, 39.84], [4.63, 0.87, 39.82], [6.44, 1.79, 38.6], [3.72, 2.71, 37.07], [5.54, 3.63, 35.34], [4.63, 0.88, 35.35], [6.44, 1.79, 33.62], [3.72, 2.71, 32.09], [5.54, 3.63, 30.9], [4.63, 0.87, 30.89], [6.44, 1.78, 29.67], [3.73, 2.65, 28.14], [4.63, 0.86, 26.87], [0.09, 5.45, 43.83], [0.99, 3.61, 42.67], [7.35, 4.54, 41.02], [0.09, 5.46, 39.84], [8.26, 2.71, 39.82], [0.99, 3.63, 38.6], [7.35, 4.54, 37.07], [0.09, 5.46, 35.34], [8.26, 2.71, 35.35], [0.99, 3.62, 33.62], [7.35, 4.54, 32.09], [0.09, 5.46, 30.91], [8.26, 2.71, 30.87], [0.99, 3.63, 29.67], [7.33, 4.63, 28.06], [8.18, 2.72, 26.87], [1.9, 1.78, 43.83], [2.81, 9.12, 42.67], [0.09, 0.87, 41.02], [1.9, 1.79, 39.84], [0.99, 8.21, 39.82], [2.81, 9.13, 38.6], [0.09, 0.87, 37.07], [1.9, 1.79, 35.34], [1.0, 8.21, 35.35], [2.81, 9.13, 33.62], [0.09, 0.87, 32.09], [1.9, 1.79, 30.9], [1.0, 8.21, 30.88], [2.82, 9.13, 29.68], [0.05, 0.89, 28.04], [0.93, 8.13, 26.97], [7.35, 9.12, 43.83], [8.25, 7.28, 42.67], [5.53, 8.21, 41.02], [7.35, 9.13, 39.84], [6.44, 6.38, 39.82], [8.26, 7.29, 38.6], [5.53, 8.21, 37.07], [7.35, 9.13, 35.34], [6.45, 6.38, 35.35], [8.26, 7.29, 33.62], [5.54, 8.21, 32.09], [7.36, 9.13, 30.92], [6.44, 6.38, 30.9], [8.25, 7.29, 29.69], [5.56, 8.21, 28.15], [6.66, 6.55, 26.8]], "relaxed_positions_A": [[9.08, 1.64, 6.57], [1.51, 2.24, 7.55], [9.08, 3.31, 8.4], [1.51, 0.95, 9.01], [9.08, 0.0, 9.89], [1.51, 3.66, 10.78], [0.0, 1.37, 11.3], [1.51, 2.29, 12.2], [0.0, 3.2, 13.1], [1.51, 0.9, 13.59], [0.0, 0.0, 14.49], [1.51, 3.68, 15.4], [0.0, 1.39, 15.88], [1.51, 2.29, 16.78], [0.0, 3.2, 17.69], [1.51, 0.9, 18.17], [0.0, 0.0, 19.08], [1.51, 3.66, 19.96], [9.07, 1.36, 20.52], [1.51, 2.31, 21.39], [0.01, 3.29, 22.22], [1.51, 1.06, 22.91], [9.07, 9.15, 23.72], [1.52, 3.84, 24.63], [9.08, 6.22, 6.57], [1.51, 6.82, 7.55], [9.08, 7.89, 8.4], [1.51, 5.54, 9.01], [9.08, 4.59, 9.89], [1.51, 8.25, 10.78], [0.0, 5.96, 11.3], [1.51, 6.88, 12.2], [0.0, 7.78, 13.1], [1.51, 5.49, 13.59], [0.0, 4.59, 14.49], [1.51, 8.27, 15.4], [0.0, 5.97, 15.88], [1.51, 6.88, 16.78], [0.0, 7.78, 17.69], [1.51, 5.49, 18.17], [0.0, 4.59, 19.08], [1.51, 8.25, 19.97], [9.07, 5.94, 20.53], [1.51, 6.9, 21.4], [-0.01, 7.87, 22.25], [1.5, 5.63, 22.9], [-0.0, 4.53, 23.73], [1.52, 8.39, 24.57], [3.03, 1.64, 6.57], [4.54, 2.24, 7.55], [3.03, 3.31, 8.4], [4.54, 0.95, 9.01], [3.03, 0.0, 9.89], [4.54, 3.66, 10.78], [3.03, 1.37, 11.3], [4.54, 2.29, 12.2], [3.03, 3.2, 13.1], [4.54, 0.9, 13.59], [3.03, 0.0, 14.49], [4.54, 3.68, 15.4], [3.03, 1.39, 15.88], [4.54, 2.29, 16.78], [3.03, 3.2, 17.69], [4.54, 0.9, 18.17], [3.03, 0.0, 19.08], [4.54, 3.66, 19.96], [3.03, 1.36, 20.51], [4.54, 2.32, 21.39], [3.02, 3.28, 22.23], [4.53, 1.05, 22.89], [3.02, 9.15, 23.69], [4.5, 3.87, 24.66], [3.03, 6.22, 6.57], [4.54, 6.82, 7.55], [3.03, 7.89, 8.4], [4.54, 5.54, 9.01], [3.03, 4.59, 9.89], [4.54, 8.25, 10.78], [3.03, 5.96, 11.3], [4.54, 6.88, 12.2], [3.03, 7.78, 13.1], [4.54, 5.49, 13.59], [3.03, 4.59, 14.49], [4.54, 8.27, 15.4], [3.03, 5.97, 15.88], [4.54, 6.88, 16.78], [3.03, 7.78, 17.69], [4.54, 5.49, 18.17], [3.03, 4.59, 19.08], [4.54, 8.24, 19.96], [3.02, 5.94, 20.52], [4.54, 6.88, 21.4], [3.03, 7.86, 22.23], [4.55, 5.63, 22.9], [3.02, 4.56, 23.69], [4.54, 8.46, 24.63], [6.05, 1.64, 6.57], [7.57, 2.24, 7.55], [6.05, 3.31, 8.4], [7.57, 0.95, 9.01], [6.05, 0.0, 9.89], [7.57, 3.66, 10.78], [6.05, 1.37, 11.3], [7.57, 2.29, 12.2], [6.05, 3.2, 13.1], [7.57, 0.9, 13.59], [6.05, 0.0, 14.49], [7.57, 3.68, 15.4], [6.05, 1.39, 15.88], [7.57, 2.29, 16.78], [6.05, 3.2, 17.69], [7.57, 0.9, 18.17], [6.05, 0.0, 19.08], [7.56, 3.66, 19.96], [6.06, 1.36, 20.52], [7.56, 2.32, 21.41], [6.04, 3.29, 22.24], [7.56, 1.04, 22.91], [6.04, 9.15, 23.69], [7.59, 3.65, 24.51], [6.05, 6.22, 6.57], [7.57, 6.82, 7.55], [6.05, 7.89, 8.4], [7.57, 5.54, 9.01], [6.05, 4.59, 9.89], [7.57, 8.25, 10.78], [6.05, 5.96, 11.3], [7.57, 6.88, 12.2], [6.05, 7.78, 13.1], [7.57, 5.49, 13.59], [6.05, 4.59, 14.49], [7.57, 8.27, 15.4], [6.05, 5.97, 15.88], [7.57, 6.88, 16.78], [6.05, 7.78, 17.69], [7.57, 5.49, 18.17], [6.05, 4.59, 19.08], [7.57, 8.24, 19.97], [6.06, 5.94, 20.52], [7.56, 6.88, 21.42], [6.05, 7.86, 22.24], [7.56, 5.63, 22.97], [6.05, 4.51, 23.79], [7.54, 8.4, 24.62], [3.74, 7.21, 43.81], [4.64, 5.37, 42.64], [1.92, 6.3, 40.99], [3.73, 7.21, 39.81], [2.83, 4.46, 39.79], [4.64, 5.38, 38.57], [1.92, 6.3, 37.04], [3.74, 7.22, 35.32], [2.83, 4.46, 35.32], [4.64, 5.38, 33.59], [1.92, 6.3, 32.07], [3.73, 7.21, 30.86], [2.83, 4.46, 30.82], [4.66, 5.4, 29.59], [1.97, 6.26, 27.98], [2.8, 4.34, 26.88], [5.55, 3.54, 43.81], [6.45, 1.7, 42.64], [3.74, 2.63, 40.99], [5.55, 3.54, 39.81], [4.64, 0.79, 39.79], [6.46, 1.71, 38.57], [3.74, 2.63, 37.04], [5.55, 3.55, 35.32], [4.65, 0.79, 35.32], [6.46, 1.71, 33.59], [3.74, 2.63, 32.07], [5.56, 3.55, 30.82], [4.64, 0.79, 30.87], [6.44, 1.68, 29.63], [3.78, 2.5, 27.99], [4.65, 0.66, 26.81], [0.11, 5.37, 43.81], [1.01, 3.53, 42.64], [7.37, 4.46, 40.99], [0.1, 5.38, 39.81], [8.27, 2.63, 39.79], [1.01, 3.54, 38.57], [7.37, 4.46, 37.04], [0.11, 5.38, 35.32], [8.28, 2.63, 35.32], [1.01, 3.54, 33.59], [7.37, 4.46, 32.07], [0.1, 5.37, 30.85], [8.28, 2.63, 30.8], [1.02, 3.55, 29.64], [7.26, 4.85, 27.74], [8.17, 2.85, 26.92], [1.92, 1.7, 43.81], [2.82, 9.04, 42.64], [0.1, 0.79, 40.99], [1.92, 1.71, 39.81], [1.01, 8.13, 39.79], [2.83, 9.05, 38.57], [0.1, 0.79, 37.04], [1.92, 1.71, 35.32], [1.01, 8.13, 35.32], [2.83, 9.05, 33.59], [0.1, 0.79, 32.07], [1.92, 1.71, 30.84], [1.02, 8.14, 30.83], [2.84, 9.04, 29.63], [-0.01, 0.88, 27.84], [0.83, 8.05, 26.94], [7.37, 9.04, 43.81], [8.27, 7.2, 42.64], [5.55, 8.13, 40.99], [7.37, 9.05, 39.81], [6.46, 6.29, 39.79], [8.28, 7.21, 38.57], [5.55, 8.13, 37.04], [7.37, 9.05, 35.32], [6.46, 6.3, 35.32], [8.28, 7.21, 33.59], [5.55, 8.13, 32.07], [7.37, 9.06, 30.88], [6.46, 6.29, 30.87], [8.26, 7.21, 29.66], [5.6, 8.1, 28.16], [7.08, 6.92, 26.52]], "largest_force_eV_per_A": 0.047}, "notes_on_the_results": {"warnings": ["AgLaOS's bare levels, and so the dipole, are those of its partly filled plane, and may be far from a real surface's. So may the line-up, where the crystals hardly bond.", "Alone, the slab of AgLaOS has rearranged, moving an atom of Ag by 2.9 Å. Its bare levels are that slab's, and the work is measured against it.", "The joined cell is the search's own, and wasn't started again from the lower bare film, so it may not be the lowest. A lower one would have a higher work, and could have another line-up and dipole.", "The comparison with measurements had each search's own bare slabs and joined cell, so it doesn't test a work that is found this way."], "why_null": "Values of valence_offset_eV, conduction_offset_eV, work_of_separation_J_per_m2, interface_dipole_eV and alignment that aren't known to be sound are left out."}, "run_times": ["structure search with the learned potential PET-MAD and D3 (224 atoms): 263 s on 16 vCPUs (Intel Xeon).", "r²SCAN+rVV10 potentials and edges of a bulk crystal in our DFT code, 2 runs (6 to 8 atoms): 3 to 13 s each on 16 vCPUs (AMD EPYC, Intel Xeon).", "HSE06 band edges of a bulk crystal in our DFT code, 2 runs (6 to 8 atoms): 5 to 17 s each on 16 vCPUs (Intel Xeon).", "r²SCAN+rVV10 relaxation of a slab in our DFT code, 3 runs (80 to 224 atoms): 74 to 843 s each on 16 vCPUs (Intel Xeon).", "r²SCAN+rVV10 single point of a slab in our DFT code, 3 runs (80 to 224 atoms): 68 to 385 s each on 16 vCPUs (Intel Xeon).", "r²SCAN+rVV10 relaxation of the film that starts from the table's slab in our DFT code (80 atoms): 100 s on 16 vCPUs (Intel Xeon).", "r²SCAN+rVV10 single point of the film that starts from the table's slab in our DFT code (80 atoms): 86 s on 16 vCPUs (Intel Xeon).", "HSE06 band edges of MgF₂, at listed points and over the zone, in our DFT code (6 atoms): 9 s on 16 vCPUs (AMD EPYC).", "HSE06 band edges of AgLaOS, at listed points and over the zone, in our DFT code (8 atoms): 15 s on 16 vCPUs (Intel Xeon)."]}